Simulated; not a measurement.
{"formula": "YTi3Bi4", "space_group": "Fmmm", "property": "Bader charges", "method": {"name": "r²SCAN, with Bader's analysis of the density", "program": "our DFT code", "known_error": "In our tests on over 100 crystals, our DFT code's and VASP's mean charges of an element differed by 0.01 e in the median, and by about 0.3 e at most, in perchlorates, where our DFT code's match a calculation with all the electrons."}, "notes": ["Sites are numbered by element in the order of the structure's list, and are given only where an element's atoms differ by 0.05 e or more.", "A Bader charge is not an oxidation state: in a salt it's usually smaller, and in an alloy it also counts how the atoms share the space.", "Our own script averages the atoms' charges, and gives any maximum of the density on a bond between two like atoms of a non-metal or metalloid to those atoms.", "Electrons between the atoms, as in an electride, count as an atom's unless the density has a maximum there.", "The values leave out spin–orbit coupling."], "values": {"mean_charges_e": {"Y": 1.58, "Ti": 0.91, "Bi": -1.07}, "charges_of_unlike_sites_e": {"Bi1": -0.86, "Bi2": -1.1, "Bi3": -1.17}, "mean_basin_volumes_Å3": {"Y": 17.8, "Ti": 13.4, "Bi": 32.7}}, "structure": {"cell": {"a": 5.872, "b": 10.343, "c": 24.874}, "sites": [["Y", "8i", 0, 0, 0.1955], ["Ti", "8i", 0, 0, 0.4073], ["Ti", "16j", 0.25, 0.25, 0.0961], ["Bi", "8h", 0, 0.3304, 0], ["Bi", "8i", 0, 0, 0.0696], ["Bi", "16m", 0, 0.1583, 0.3106]], "relaxed_in": "r²SCAN", "starting_structure": "a guess, made by putting other elements into another crystal's structure, and relaxing or resizing it with learned potentials"}, "ground_state": {"method": "r²SCAN", "program": "our DFT code", "energy_above_hull_meV_per_atom": 0, "magnetic_order": "none"}, "run_times": {"this_property": ["Our DFT code, r²SCAN single point with Bader charges (16 atoms, 240 k-points): 24 s on 16 vCPUs (AMD EPYC)."]}}